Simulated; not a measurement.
{"property": "segregation of a dopant, solute or vacancy to a planar fault", "host": "Al", "host_structure": "fcc", "fault": "top of the slip by 1/6[1 1 -2] on (1 1 1)", "guest": "Zn on a site of Al", "series": ["Guests on sites of Al at the top of the slip by 1/6[1 1 -2] on (1 1 1) in fcc Al"], "definition": "A segregation energy is that of the cell with the guest at a site, less that with it at the reference, 10.4 Å from the fault's middle. A negative one means that the fault binds the guest. The crystal has slipped by 0.62 of the vector, where its energy is highest, so a negative one lowers the barrier to slip.", "method": "r²SCAN, with plane waves and PAW, in a fixed periodic cell of 120 sites, in which the faults lie 23 Å apart and the guest 9.8 Å from its images. The learned potential PET-MAD, which knows no charge, relaxed 15 starts, with the guest or its neighbours pushed off each site. r²SCAN relaxed every atom, from each ideal site, keeping each start's symmetry, with each atomic plane's centre held sideways. The plane waves faded out smoothly about a cutoff of 360 eV, with Gaussian smearing of 0.2 eV, and energies are taken to zero width. It was relaxed on 4×4×2 k-points, and its energy is on 10×10×3. The DFT code's search for lower electronic states ran on each final structure, on the coarser mesh, and included magnetic ones. PBEsol and RPBE repeated the main sites as single points on r²SCAN's structures, at 300 and 300 eV. The structures were scaled by 1.005 for PBEsol and 1.018 for RPBE, which brings the pure host to that functional's own volume. There is no spin–orbit coupling, and no vibration or temperature. Neighbours are listed out to 3.45 Å, or to 1.22 times the nearest one's distance if that is more.", "known_errors": "These segregation energies haven't been checked against measurements. Wider or longer cells, or denser k-meshes, moved the energies of ten substitutional solutes in nonmagnetic elemental metals by 0.005 eV (5%) on average, and at most by 0.02. Larger cells weren't tried in compounds. A search with three times the starts and no symmetry changed one of 13 cases drawn at random, none of them an interstitial, by over 0.01 eV. That was Ni in TiN, by 0.06, which can leave its site in several directions. A metal's expansion is an estimate, corrected by the finer mesh's stress and a guessed stiffness, and can differ by 0.05 Å from its relaxed structure's.", "segregation_energy_on_the_site_nearest_the_fault's_middle_eV": {"r2SCAN": -0.017, "PBEsol": -0.008, "RPBE": -0.009}, "agreement": "A method is within 0.01 of zero, so the sign is unsure. They span 0.009, or 79% of their mean size.", "sites": [{"height_ang": -1.19, "segregation_energy_eV": {"r2SCAN": -0.017, "PBEsol": -0.008, "RPBE": -0.009}, "r2SCAN": {"without_the_guest": {"neighbours_ang": "2 Al at 2.783, 6 Al at 2.825, 3 Al at 2.832, 1 Al at 3.283"}, "neighbours_ang": "2 Al at 2.773, 4 Al at 2.799, 1 Al at 2.803, 2 Al at 2.816, 2 Al at 2.825, 1 Al at 3.342", "move_off_the_site_ang": 0.04, "segregation_on_the_coarser_mesh_eV": -0.034}}, {"height_ang": -3.51, "segregation_energy_eV": {"r2SCAN": 0.017, "PBEsol": 0.014, "RPBE": 0.011}, "r2SCAN": {"without_the_guest": {"neighbours_ang": "9 Al at 2.824, 3 Al at 2.832"}, "neighbours_ang": "3 Al at 2.810, 6 Al at 2.816, 3 Al at 2.834", "move_off_the_site_ang": 0.01, "segregation_on_the_coarser_mesh_eV": 0.002}}, {"height_ang": -5.82, "segregation_energy_eV": {"r2SCAN": -0.007}, "r2SCAN": {"without_the_guest": {"neighbours_ang": "12 Al at 2.825"}, "neighbours_ang": "12 Al at 2.818", "move_off_the_site_ang": 0.0, "segregation_on_the_coarser_mesh_eV": -0.021}}, {"height_ang": -8.12, "segregation_energy_eV": {"r2SCAN": 0.0}, "r2SCAN": {"without_the_guest": {"neighbours_ang": "12 Al at 2.826"}, "neighbours_ang": "12 Al at 2.818", "move_off_the_site_ang": 0.0, "segregation_on_the_coarser_mesh_eV": -0.004}}, {"height_ang": -10.43, "role": "the reference", "stands_at_eV": 0.0, "r2SCAN": {"without_the_guest": {"neighbours_ang": "12 Al at 2.826"}, "neighbours_ang": "12 Al at 2.818", "move_off_the_site_ang": 0.0}}], "change_in_the_fault's_energy_for_each_percent_of_those_sites_mJ_per_m2": {"about": "It's an estimate for dilute guests spread at random, with no segregation. One part sums the energies on the 6 atomic planes of Al nearest the fault, and is uncertain by about 0.7, from the reference alone. The other is from the fault's own stress, as each per cent changes the lattice by −0.024%, taken as alike along all axes.", "r2SCAN": -0.3, "its_parts": {"from_the_sites": -0.3, "from_the_lattice": 0.0}}, "relaxation_volume_at_the_reference_from_the_cell's_pressure_r2SCAN_ang3": -1.1, "clean_fault_r2SCAN": {"energy_mJ_per_m2": 218, "expansion_along_the_normal_ang": 0.09, "volume_for_each_site_ang3": 16.02}, "perfect_crystal_r2SCAN": {"space_group": "Fm-3m (225)", "unstrained_cell_to_which_the_indices_refer": {"a_ang": 3.995, "b_ang": 3.995, "c_ang": 3.995, "alpha": 90.0, "beta": 90.0, "gamma": 90.0}, "bulk_modulus_at_fixed_shape_and_sites_GPa": 92}, "structures_r2SCAN": {"about": "The atoms are those nearest the guest, in Å from it, with z along the fault's normal.", "cell_ang": [[8.475, -4.893, 0.0], [0.0, 9.786, 0.0], [-0.537, 1.321, 23.177]], "at_a_height_of_-1.19_ang": ["Zn 0.000 0.000 0.000", "Al -0.540 1.300 2.389", "Al 0.856 -1.117 2.390", "Al -0.008 1.624 -2.277", "Al 1.402 -0.819 -2.277", "Al 1.394 2.429 0.047", "Al 2.801 -0.007 0.047", "Al -1.419 -0.819 -2.273", "Al -1.415 -2.434 0.049", "Al -2.816 -0.008 0.049", "Al 1.402 -2.452 0.030", "Al -1.423 2.441 0.030", "Al -1.975 -1.140 2.444", "Al 2.290 1.322 2.436", "Al 2.815 1.625 -2.271", "Al -0.011 -3.266 -2.275", "Al -2.834 1.623 -2.275", "Al -0.545 -3.572 2.423", "Al -3.366 1.314 2.422", "Al 0.867 3.761 2.422", "Al 3.690 -1.129 2.423", "Al -0.545 -0.315 4.731", "Al 1.403 0.811 -4.583", "Al -1.421 0.810 -4.583", "Al -0.010 -1.635 -4.583", "Al 4.226 -0.820 -2.271", "Al -1.422 4.074 -2.276", "Al 2.817 -3.268 -2.275", "Al 2.278 -3.571 2.420", "Al -1.954 3.759 2.419"], "at_the_reference": ["Zn 0.000 0.000 0.000", "Al 1.409 0.813 2.300", "Al 1.408 2.440 -0.001", "Al 2.817 0.000 -0.001", "Al -1.409 -2.440 -0.001", "Al 0.000 -1.627 2.300", "Al 1.408 -2.440 -0.001", "Al -1.409 0.813 2.300", "Al -2.818 0.000 -0.001", "Al -1.409 2.440 -0.001", "Al 1.408 -0.813 -2.304", "Al -1.409 -0.813 -2.303", "Al 0.000 1.626 -2.304", "Al -2.825 -1.631 2.305", "Al 2.824 -1.631 2.305", "Al 0.000 3.262 2.305", "Al 2.824 1.631 -2.309", "Al 0.000 -3.262 -2.309", "Al -2.825 1.631 -2.309", "Al 2.824 3.261 2.304", "Al 1.411 -4.077 2.304", "Al -4.237 0.816 2.304", "Al -2.825 3.261 2.304", "Al 0.000 1.630 4.613", "Al 4.237 2.446 -0.001", "Al 1.411 0.815 -4.614", "Al 4.236 -0.816 -2.308", "Al -2.825 -3.261 -2.308", "Al -1.412 4.077 -2.308", "Al -1.412 -0.815 4.613"]}, "run_times": ["r²SCAN relaxation of the perfect crystal, in the DFT code (1 atoms): 9 s on 8 vCPUs (AMD EPYC).", "r²SCAN single points of the perfect crystal, in the DFT code (10 atoms): 59 s on 8 vCPUs (AMD EPYC).", "r²SCAN relaxations and single points along a slip, in the DFT code, 2 runs (10 atoms): 62 to 598 s each on 16 vCPUs (AMD EPYC).", "a search of a guest's sites and forms on the learned potential PET-MAD (120 atoms): 52 s on 16 vCPUs (AMD EPYC).", "r²SCAN runs of the wide cell without a guest, in the DFT code, 2 runs (120 atoms): 200 to 214 s each on 16 vCPUs (AMD EPYC, AMD EPYC 9755).", "r²SCAN relaxation and single point of a guest at one site, in the DFT code, 5 runs (120 atoms): 868 to 1,171 s each on 16 vCPUs (AMD EPYC 9755, Intel Xeon, Intel Xeon 6975P-C).", "PBEsol search for the perfect crystal's volume, in the DFT code (1 atoms): 4 s on 8 vCPUs (AMD EPYC).", "PBEsol single points on r²SCAN's structures, in the DFT code, 3 runs (120 atoms): 432 to 620 s each on 16 vCPUs (Intel Xeon 6975P-C, Intel Xeon Platinum 8488C).", "RPBE search for the perfect crystal's volume, in the DFT code (1 atoms): 5 s on 8 vCPUs (AMD EPYC).", "RPBE single points on r²SCAN's structures, in the DFT code, 3 runs (120 atoms): 384 to 505 s each on 16 vCPUs (Intel Xeon 6975P-C)."]}